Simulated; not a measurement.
{"series": "Selective deposition: each precursor on a layer of CF₃COOH [trifluoroacetic acid] on bare Cu(111)", "what_changes": "the precursor", "about": "These values are gathered from the members' own records, and the series may have further members that aren't given here. A pair of members is compared in the methods that have both. The methods disagree on it if two put it in opposite orders, each by more than any stated margin, and it's otherwise too close to tell if one is within that margin. Signs are counted likewise. A percentage is null where the mean size is within the margin. Agreement between methods doesn't show that they're right.", "quantities": [{"quantity": "the whole precursor's adsorption energy on the full layer, in eV", "methods_and_checks": ["Plane-wave PAW DFT on slabs in the DFT code. Learned potentials proposed the structures, r²SCAN+rVV10 converged them, and any other method is a single point on those. Energies have no zero-point terms. Each member has the fastest of its searched reactions, by transition-state theory at 250 °C and 10 Pa, so the sort can change along the series. A product can fall back until its by-product leaves, or until a further step uses it up, which is assumed to take a second. An H atom that splits off an arriving molecule on a metal is assumed not to return. The layer is one packing in a small periodic cell, on an ideal slab, and a missing molecule repeats in every cell. A real layer has a range of gaps, and boundaries and dirt, and can spread aside to make room. A co-reactant can also change it, as by hydrolysing a silane's remaining ligands. So these numbers don't say whether a real film grows. No barrier in a layer has been checked against a measurement. Forty cases on layers were searched again, from another seed and with twice the effort. In r²SCAN+rVV10, 76 bound states moved by 0.06 eV on average (5% of the binding), and three were lower by 0.2 to 0.9 eV. 126 reactions' tops moved by 0.15 eV (13% of their mean distance from the gas's level): 12 were lower by 0.2 to 1.3 eV, and 14 higher by 0.2 to 1.0. So the fastest rate at 250 °C moved over a hundredfold on 17 of 75 faces. Both searches share their potentials and their rules for sites, and can miss the same path. These are calculated steps on ideal slabs, and no forecast of whether or where a film grows, even where the methods agree. A rule that we built on such steps called 22 of 50 published cases of selective deposition rightly (44%), where always saying “no selectivity” gets 25."], "members": [{"member": "Hf(NMe₂)₄ [tetrakis(dimethylamido)hafnium]", "note": "It's held by a transfer of charge, with no bond, and so this depends on its coverage.", "r²SCAN+rVV10": -1.01, "rev-vdW-DF2": -0.95, "optB88-vdW": -1.33}, {"member": "HfCl₄ [hafnium tetrachloride]", "r²SCAN+rVV10": -0.39, "rev-vdW-DF2": -0.29, "optB88-vdW": -0.49}, {"member": "Ru(EtCp)₂ [bis(ethylcyclopentadienyl)ruthenium]", "note": "It's held by a transfer of charge, with no bond, and so this depends on its coverage.", "r²SCAN+rVV10": -0.92, "rev-vdW-DF2": -0.87, "optB88-vdW": -1.23}, {"member": "Ru(tmm)(CO)₃ [tricarbonyl(trimethylenemethane)ruthenium]", "r²SCAN+rVV10": -0.34, "rev-vdW-DF2": -0.26, "optB88-vdW": -0.44}, {"member": "RuO₄ [ruthenium tetroxide]", "note": "It binds more strongly beyond a barrier to its entry.", "r²SCAN+rVV10": -0.27, "rev-vdW-DF2": -0.2, "optB88-vdW": -0.34}]}, {"quantity": "the energy of the fastest reaction's top on the full layer, from the reactants, in eV"}, {"quantity": "the whole precursor's adsorption energy on the layer with one molecule missing, in eV", "methods_and_checks": ["Plane-wave PAW DFT on slabs in the DFT code. Learned potentials proposed the structures, r²SCAN+rVV10 converged them, and any other method is a single point on those. Energies have no zero-point terms. Each member has the fastest of its searched reactions, by transition-state theory at 250 °C and 10 Pa, so the sort can change along the series. A product can fall back until its by-product leaves, or until a further step uses it up, which is assumed to take a second. An H atom that splits off an arriving molecule on a metal is assumed not to return. The layer is one packing in a small periodic cell, on an ideal slab, and a missing molecule repeats in every cell. A real layer has a range of gaps, and boundaries and dirt, and can spread aside to make room. A co-reactant can also change it, as by hydrolysing a silane's remaining ligands. So these numbers don't say whether a real film grows. No barrier in a layer has been checked against a measurement. Forty cases on layers were searched again, from another seed and with twice the effort. In r²SCAN+rVV10, 76 bound states moved by 0.06 eV on average (5% of the binding), and three were lower by 0.2 to 0.9 eV. 126 reactions' tops moved by 0.15 eV (13% of their mean distance from the gas's level): 12 were lower by 0.2 to 1.3 eV, and 14 higher by 0.2 to 1.0. So the fastest rate at 250 °C moved over a hundredfold on 17 of 75 faces. Both searches share their potentials and their rules for sites, and can miss the same path. These are calculated steps on ideal slabs, and no forecast of whether or where a film grows, even where the methods agree. A rule that we built on such steps called 22 of 50 published cases of selective deposition rightly (44%), where always saying “no selectivity” gets 25."], "members": [{"member": "Hf(NMe₂)₄ [tetrakis(dimethylamido)hafnium]", "r²SCAN+rVV10": -1.19, "rev-vdW-DF2": -0.8, "optB88-vdW": -1.37}, {"member": "HfCl₄ [hafnium tetrachloride]", "note": "It binds more strongly beyond a barrier to its entry.", "r²SCAN+rVV10": -0.7, "rev-vdW-DF2": -0.48, "optB88-vdW": -0.8}, {"member": "Ru(EtCp)₂ [bis(ethylcyclopentadienyl)ruthenium]", "note": "It's held by a transfer of charge, with no bond, and so this depends on its coverage.", "r²SCAN+rVV10": -1.11, "rev-vdW-DF2": -0.94, "optB88-vdW": -1.4}, {"member": "Ru(tmm)(CO)₃ [tricarbonyl(trimethylenemethane)ruthenium]", "r²SCAN+rVV10": -0.67, "rev-vdW-DF2": -0.53, "optB88-vdW": -0.85}, {"member": "RuO₄ [ruthenium tetroxide]", "r²SCAN+rVV10": -3.52, "rev-vdW-DF2": -2.4, "optB88-vdW": -2.61}]}, {"quantity": "the energy of the fastest reaction's top on the layer with one molecule missing, from the reactants, in eV"}]}